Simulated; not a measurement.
{"material": "Pa-3 MgTe₂(100) on R3m Ga₃PO₇(11-20)", "family": "junctions of semiconductors and insulators", "design": {"substrate": "Ga3PO7", "film": "MgTe2", "fit": 1}, "method": "One abrupt interface between two stoichiometric slabs in vacuum, at 0 K, with the film strained to the substrate. Indices are on the axes of each space group's standard setting. Each crystal was relaxed beforehand in r²SCAN+rVV10 in VASP. The learned potential PET-MAD ranked its faces and endings, and with D3 chose the arrangement, and but for magnetic metals and some other magnets set the film's thinning and inner displacements and each slab's far face, which DFT holds as they are. r²SCAN+rVV10 in our DFT code (PAW, 480 eV, dipole correction) relaxed up to 6 Å on each side of the interface, and the same atoms of each slab alone, for up to three pairs of endings. The values are those of the pair with the highest work of separation less the cost of its two cuts, which is the potential's less what the bare slabs gain in DFT. Band edges are those of the unstrained bulk crystals in HSE06, plus any spin–orbit shift from r²SCAN in VASP, lined up by the atoms' potentials in each slab's middle, and followed to the interface along any field there.", "check_against_measurements": {"summary": "The valence offsets were compared with published measurements on 103 pairs, whatever face was measured, and the conduction offsets on 40, many of them derived from measured gaps. They were 0.91 and 0.93 eV off (root mean square). Half of the valence offsets were within 0.38 eV, but 19 missed by over 1 eV, and the worst by 3.9 eV. Sorted afterwards, those with a face that is said to be made neutral by a partly filled plane, or with a warning of a field, did no better than predicting no change, and those with a gap of over 6 eV were about 1.2 eV off. The work and the dipole are unchecked. About a fifth of the library was added after this comparison: most of its magnets, ordered alloys and semimetals, every crystal of over 24 atoms, and those with Pr, Nd or a noble gas.", "properties": {"valence offset": {"bar": "missed, with a mean error in a change of 0.92 eV, against a bar of 0.35 and 1.76 for predicting no change", "least_change_taken_as_resolved": "0.95 eV"}, "conduction offset": {"bar": "missed, with a mean error in a change of 0.70 eV, against a bar of 0.35 and 1.42 for predicting no change", "least_change_taken_as_resolved": "0.95 eV"}}}, "warnings": ["Nothing tests how far the two crystals would react in time, or whether this interface could be grown. Other faces, endings or oxygen contents can give very different values."], "caution": "Some of these results are doubtful; see the notes after them.", "substrate": {"formula": "Ga3PO7", "space_group": "R3m", "lattice_lengths_A": [7.89, 7.89, 6.735], "face": "(11-20)", "cells_in_the_ending": 1, "outer_planes_before_relaxing": "GaO₂, GaPO₃ at 1.5 Å, GaO₂ at 3.0 Å", "on_the_relaxed_bare_face": "each element's outermost atom lies at a depth of 0.0 Å for O, 0.5 Å for Ga and 1.4 Å for P", "hse06_gap_eV": 5.47, "r2scan_rvv10_gap_without_spin_orbit_coupling_eV": 4.2, "spin_orbit_coupling_included": true, "bare_ionisation_energy_eV": 9.38, "bare_electron_affinity_eV": 3.91}, "film": {"formula": "MgTe2", "space_group": "Pa-3", "lattice_lengths_A": [7.043, 7.043, 7.043], "face": "(100)", "cells_in_the_ending": 1, "outer_planes_before_relaxing": "Te₂, Mg₂ at 0.8 Å, Te₂ at 1.6 Å", "on_the_relaxed_bare_face": "each element's outermost atom lies at a depth of 0.0 Å for Te and 1.2 Å for Mg", "note": "The lattice lengths are the unstrained crystal's, and the bare levels the strained film's.", "hse06_gap_eV": 1.74, "r2scan_rvv10_gap_without_spin_orbit_coupling_eV": 1.33, "spin_orbit_coupling_included": true, "bare_ionisation_energy_eV": 5.45, "bare_electron_affinity_eV": 3.71}, "fit": "2 cells of MgTe₂(100) on 3 of Ga₃PO₇(11-20), with [010] along [0001], in 92.0 Å² and 249 atoms; the film is strained by −3.0% and −4.4% in the plane and +2.9% along its normal", "values": {"valence_offset_eV": 3.75, "conduction_offset_eV": 0.03, "work_of_separation_J_per_m2": 1.2, "shortest_distance_across_A": 1.96, "interface_dipole_eV": -0.17, "alignment": "between types I and II, as the two conduction edges are nearly level"}, "standard_errors": {}, "definitions": {"valence_offset_eV": "The film's valence edge less the substrate's.", "conduction_offset_eV": "The film's conduction edge less the substrate's.", "work_of_separation_J_per_m2": "The energy to part the interface into two relaxed slabs, with the film still strained.", "shortest_distance_across_A": "The shortest distance between an atom of the substrate and one of the film.", "interface_dipole_eV": "How far joining raises the film's levels against the substrate's, from where a common vacuum level puts them."}, "search": ["the learned potential PET-MAD, with D3's dispersion, relaxed 32 placings of 2 pairs of endings, and has a work of separation of 1.30 J/m² for this one", "Ga₃PO₇ ends, before relaxing and in one cell of its face, in GaO₂, GaPO₃ at 1.5 Å, GaO₂ at 3.0 Å", "MgTe₂ ends, before relaxing and in one cell of its face, in Te₂, Mg₂ at 0.8 Å, Te₂ at 1.6 Å"], "other_endings": ["in the same DFT with Ga₃PO₇ ending in Ga, O₂ at 1.0 Å, GaPO₃ at 2.4 Å, which ranks 0.46 J/m² behind: valence offset +2.94 eV, conduction offset −0.79 eV, dipole −0.57 eV and work of separation 0.81 J/m², with a bare ionisation energy of 8.96 eV for Ga₃PO₇ and Mg–O nearest across (its joined cell's furthest atom, of Ga, moved 1.59 Å; less sure, for a rearranged joined cell and a rearranged bare slab)"], "bonding": "shortest distance across 1.96 Å (Mg–O, the film's atom first); contacts within 1.17 times their covalent radii and 0.7 Å of both atoms' shortest: Mg–O 6.5 per nm² at 1.96–2.11 Å, Te–Ga 3.3 per nm² at 2.50–2.55 Å", "structure": {"cell_A": [[2.977, 6.041, 0.0], [-12.258, 6.041, 0.0], [0.0, 0.0, 57.6]], "symbols": "Ga O O Ga P O O O O O Ga Ga O O Ga P O O O O O Ga Ga O O Ga P O O O O O Ga Ga O O Ga P O O O O O Ga Ga O O Ga P O O O O O Ga Ga O O Ga P O O O O O Ga Ga O O Ga P O O O O O Ga Ga O O Ga P O O O O O Ga Ga O O Ga P O O O O O Ga Ga O O Ga P O O O O O Ga Ga O O Ga P O O O O O Ga Ga O O Ga P O O O O O Ga Ga O O Ga P O O O O O Ga Ga O O Ga P O O O O O Ga Ga O O Ga P O O O O O Ga Te Te Mg Mg Te Te Te Te Mg Mg Te Te Te Te Mg Mg Te Te Te Te Mg Mg Te Te Te Te Mg Mg Te Te Te Te Mg Mg Te Te Te Te Mg Mg Te Te Te Te Mg Mg Te Te Te Te Mg Mg Te Te Te Te Mg Mg Te Te Te Te Mg Mg Te Te Te Te Mg Mg Te Te Te Te Mg Mg Te Te Te Te Mg Mg Te Te", "substrate_atoms": 165, "positions_from_the_learned_potential_A": [[-3.1, 6.85, 7.17], [-9.01, 11.63, 6.69], [-4.65, 8.21, 7.01], [-7.78, 11.24, 8.02], [-5.75, 8.66, 8.02], [-6.83, 7.55, 8.32], [-4.12, 6.18, 8.54], [-6.6, 9.81, 7.46], [-5.17, 8.91, 9.42], [-8.72, 11.11, 9.71], [-2.86, 6.41, 9.93], [-6.94, 3.46, 10.69], [-7.8, 8.06, 10.79], [-9.08, 5.5, 11.06], [-6.63, 8.28, 12.26], [-9.98, 5.5, 12.26], [-7.7, 10.13, 12.26], [-5.01, 9.2, 12.26], [-6.04, 6.51, 12.26], [-9.15, 5.54, 13.52], [-7.76, 8.05, 13.76], [-6.92, 3.42, 13.8], [-2.9, 6.44, 14.67], [-8.82, 11.07, 14.71], [-5.13, 8.56, 14.94], [-10.66, 5.26, 16.21], [-5.96, 8.52, 16.21], [-6.65, 7.11, 16.21], [-3.96, 6.18, 16.21], [-7.09, 9.53, 16.21], [-5.13, 8.56, 17.47], [-8.82, 11.07, 17.7], [-2.9, 6.44, 17.74], [-6.92, 3.42, 18.61], [-7.76, 8.05, 18.65], [-9.15, 5.54, 18.89], [-6.63, 8.28, 20.15], [-9.98, 5.5, 20.15], [-7.7, 10.13, 20.15], [-5.01, 9.2, 20.15], [-6.04, 6.51, 20.15], [-9.2, 5.55, 21.46], [-7.81, 8.01, 21.66], [-6.92, 3.42, 21.66], [-2.81, 6.44, 22.48], [-8.77, 11.13, 22.61], [-5.17, 8.73, 22.94], [-7.67, 11.1, 24.09], [-6.14, 8.45, 24.07], [-6.58, 6.98, 24.05], [-3.8, 6.22, 24.08], [-7.43, 9.27, 24.06], [-5.44, 8.74, 25.44], [-8.45, 11.59, 25.69], [-2.58, 6.53, 25.46], [-8.18, 6.85, 7.17], [-1.83, 5.59, 6.69], [-9.73, 8.21, 7.01], [-0.6, 5.2, 8.02], [-10.83, 8.66, 8.02], [0.35, 1.51, 8.32], [-9.2, 6.18, 8.54], [0.58, 3.77, 7.46], [-10.25, 8.91, 9.42], [-1.54, 5.07, 9.71], [-7.94, 6.41, 9.93], [-9.04, 9.5, 10.69], [-0.62, 2.02, 10.79], [1.08, 5.5, 11.06], [0.55, 2.24, 12.26], [0.17, 5.5, 12.26], [-0.52, 4.09, 12.26], [-10.09, 9.2, 12.26], [-11.12, 6.51, 12.26], [1.0, 5.54, 13.52], [-0.58, 2.01, 13.76], [-9.02, 9.46, 13.8], [-7.97, 6.44, 14.67], [-1.64, 5.03, 14.71], [-10.2, 8.56, 14.94], [-0.51, 5.26, 16.21], [1.22, 2.48, 16.21], [0.53, 1.07, 16.21], [-9.04, 6.18, 16.21], [0.09, 3.49, 16.21], [-10.2, 8.56, 17.47], [-1.64, 5.03, 17.7], [-7.97, 6.44, 17.74], [-9.02, 9.46, 18.61], [-0.58, 2.01, 18.65], [1.0, 5.54, 18.89], [0.55, 2.24, 20.15], [0.17, 5.5, 20.15], [-0.52, 4.09, 20.15], [-10.09, 9.2, 20.15], [-11.12, 6.51, 20.15], [1.02, 5.54, 21.41], [-0.53, 2.05, 21.63], [-9.03, 9.46, 21.7], [-7.98, 6.38, 22.6], [-1.55, 5.02, 22.63], [-10.18, 8.76, 23.08], [-0.38, 5.14, 24.05], [-10.87, 8.51, 24.39], [0.27, 1.41, 24.09], [-8.86, 5.6, 24.19], [0.57, 3.69, 24.93], [-10.01, 8.04, 25.53], [-1.27, 5.26, 25.67], [-7.9, 4.67, 25.53], [-1.0, 0.81, 7.17], [-6.91, 5.59, 6.69], [-2.55, 2.17, 7.01], [-5.68, 5.2, 8.02], [-3.65, 2.62, 8.02], [-1.75, 7.55, 8.32], [0.96, 6.18, 8.54], [-4.5, 3.77, 7.46], [-3.07, 2.86, 9.42], [-6.62, 5.07, 9.71], [2.22, 6.41, 9.93], [-1.86, 3.46, 10.69], [-2.73, 8.06, 10.79], [-4.0, 5.5, 11.06], [-4.53, 2.24, 12.26], [-4.91, 5.5, 12.26], [-5.6, 4.09, 12.26], [-2.91, 3.16, 12.26], [-0.96, 6.51, 12.26], [-4.07, 5.54, 13.52], [-2.69, 8.05, 13.76], [-1.84, 3.42, 13.8], [-0.79, 0.4, 14.67], [-6.71, 5.03, 14.71], [-3.02, 2.52, 14.94], [-5.58, 5.26, 16.21], [-3.86, 2.48, 16.21], [-1.57, 7.11, 16.21], [1.12, 6.18, 16.21], [-4.99, 3.49, 16.21], [-3.02, 2.52, 17.47], [-6.71, 5.03, 17.7], [-0.79, 0.4, 17.74], [-1.84, 3.42, 18.61], [-2.69, 8.05, 18.65], [-4.07, 5.54, 18.89], [-4.53, 2.24, 20.15], [-4.91, 5.5, 20.15], [-5.6, 4.09, 20.15], [-2.91, 3.16, 20.15], [-0.96, 6.51, 20.15], [-4.06, 5.57, 21.42], [-2.73, 8.01, 21.58], [-1.83, 3.4, 21.67], [-0.75, 0.44, 22.47], [-6.71, 5.04, 22.51], [-2.5, 2.52, 23.21], [-5.41, 5.3, 23.82], [-3.79, 2.75, 24.01], [-1.51, 7.37, 24.08], [1.19, 6.05, 23.97], [-4.69, 3.68, 23.21], [-3.58, 3.27, 25.42], [-6.09, 4.68, 25.45], [-0.75, 0.44, 25.42], [0.03, 2.08, 50.91], [-8.35, 8.28, 50.91], [-5.8, 7.7, 49.76], [-10.22, 6.45, 49.76], [-8.2, 4.44, 49.23], [-9.12, 10.35, 49.23], [-10.66, 7.38, 47.12], [-6.81, 7.48, 47.12], [-8.8, 9.39, 46.4], [-7.27, 4.78, 46.4], [-9.93, 5.3, 45.51], [1.43, 5.15, 45.51], [-0.06, 2.12, 43.56], [-8.44, 8.31, 43.57], [-5.73, 7.83, 42.73], [-10.29, 6.32, 42.73], [-8.26, 4.47, 41.88], [-9.16, 10.36, 41.88], [-10.65, 7.34, 39.94], [-6.77, 7.49, 39.94], [-8.8, 9.34, 39.1], [-7.23, 4.81, 39.1], [-9.93, 5.3, 38.26], [1.43, 5.15, 38.26], [-0.06, 2.12, 36.31], [-8.44, 8.31, 36.32], [-5.73, 7.83, 35.48], [-10.29, 6.32, 35.48], [-8.26, 4.47, 34.63], [-9.16, 10.36, 34.63], [-10.65, 7.34, 32.69], [-6.77, 7.49, 32.69], [-8.79, 9.33, 31.83], [-7.21, 4.8, 31.88], [-9.89, 5.26, 31.1], [1.43, 5.05, 30.85], [-0.01, 2.19, 28.67], [-8.44, 8.17, 28.85], [-5.92, 7.99, 27.45], [-10.38, 6.8, 26.99], [-8.77, 4.75, 27.94], [-9.56, 10.57, 28.21], [-6.1, 5.1, 50.91], [-2.22, 5.26, 50.91], [0.33, 4.68, 49.76], [-4.09, 3.43, 49.76], [-2.07, 1.42, 49.23], [-2.99, 7.33, 49.23], [-4.53, 4.36, 47.12], [-0.68, 4.46, 47.12], [-2.67, 6.37, 46.4], [-1.14, 1.76, 46.4], [-3.8, 2.27, 45.51], [-4.7, 8.17, 45.51], [-6.19, 5.15, 43.56], [-2.31, 5.29, 43.57], [0.4, 4.81, 42.73], [-4.16, 3.3, 42.73], [-2.13, 1.45, 41.88], [-3.03, 7.34, 41.88], [-4.52, 4.32, 39.94], [-0.64, 4.47, 39.94], [-2.67, 6.32, 39.1], [-1.1, 1.79, 39.1], [-3.8, 2.27, 38.26], [-4.7, 8.17, 38.26], [-6.19, 5.15, 36.31], [-2.31, 5.29, 36.32], [0.4, 4.81, 35.48], [-4.16, 3.3, 35.48], [-2.13, 1.45, 34.63], [-3.03, 7.34, 34.63], [-4.52, 4.32, 32.69], [-0.64, 4.47, 32.69], [-2.69, 6.31, 31.86], [-1.05, 1.75, 31.86], [-3.66, 2.4, 30.88], [-4.69, 8.19, 31.02], [-6.1, 5.29, 28.86], [-2.98, 4.83, 29.09], [-0.01, 4.29, 26.87], [-4.82, 3.91, 26.76], [-2.24, 1.14, 27.36], [-3.11, 7.56, 27.69]], "relaxed_positions_A": [[-3.1, 6.85, 7.17], [-9.01, 11.63, 6.69], [-4.65, 8.21, 7.01], [-7.78, 11.24, 8.02], [-5.75, 8.66, 8.02], [-6.83, 7.55, 8.32], [-4.12, 6.18, 8.54], [-6.6, 9.81, 7.46], [-5.17, 8.91, 9.42], [-8.72, 11.11, 9.71], [-2.86, 6.41, 9.93], [-6.94, 3.46, 10.69], [-7.8, 8.06, 10.79], [-9.08, 5.5, 11.06], [-6.63, 8.28, 12.26], [-9.98, 5.5, 12.26], [-7.7, 10.13, 12.26], [-5.01, 9.2, 12.26], [-6.04, 6.51, 12.26], [-9.15, 5.54, 13.52], [-7.76, 8.05, 13.76], [-6.92, 3.42, 13.8], [-2.9, 6.44, 14.67], [-8.82, 11.07, 14.71], [-5.13, 8.56, 14.94], [-10.66, 5.26, 16.21], [-5.96, 8.52, 16.21], [-6.65, 7.11, 16.21], [-3.96, 6.18, 16.21], [-7.09, 9.53, 16.21], [-5.13, 8.56, 17.47], [-8.82, 11.07, 17.7], [-2.9, 6.44, 17.74], [-6.92, 3.42, 18.61], [-7.76, 8.05, 18.65], [-9.15, 5.54, 18.89], [-6.63, 8.28, 20.15], [-9.98, 5.5, 20.15], [-7.7, 10.13, 20.15], [-5.01, 9.2, 20.15], [-6.04, 6.51, 20.15], [-9.19, 5.55, 21.44], [-7.86, 7.99, 21.62], [-6.92, 3.4, 21.68], [-2.81, 6.42, 22.5], [-8.78, 11.12, 22.61], [-5.31, 8.59, 22.62], [-7.65, 11.1, 24.1], [-6.07, 8.47, 23.94], [-6.55, 7.01, 24.03], [-3.81, 6.17, 24.05], [-7.37, 9.28, 24.01], [-5.13, 8.85, 25.08], [-8.46, 11.61, 25.66], [-2.66, 6.47, 25.49], [-8.18, 6.85, 7.17], [-1.83, 5.59, 6.69], [-9.73, 8.21, 7.01], [-0.6, 5.2, 8.02], [-10.83, 8.66, 8.02], [0.35, 1.51, 8.32], [-9.2, 6.18, 8.54], [0.58, 3.77, 7.46], [-10.25, 8.91, 9.42], [-1.54, 5.07, 9.71], [-7.94, 6.41, 9.93], [-9.04, 9.5, 10.69], [-0.62, 2.02, 10.79], [1.08, 5.5, 11.06], [0.55, 2.24, 12.26], [0.17, 5.5, 12.26], [-0.52, 4.09, 12.26], [-10.09, 9.2, 12.26], [-11.12, 6.51, 12.26], [1.0, 5.54, 13.52], [-0.58, 2.01, 13.76], [-9.02, 9.46, 13.8], [-7.97, 6.44, 14.67], [-1.64, 5.03, 14.71], [-10.2, 8.56, 14.94], [-0.51, 5.26, 16.21], [1.22, 2.48, 16.21], [0.53, 1.07, 16.21], [-9.04, 6.18, 16.21], [0.09, 3.49, 16.21], [-10.2, 8.56, 17.47], [-1.64, 5.03, 17.7], [-7.97, 6.44, 17.74], [-9.02, 9.46, 18.61], [-0.58, 2.01, 18.65], [1.0, 5.54, 18.89], [0.55, 2.24, 20.15], [0.17, 5.5, 20.15], [-0.52, 4.09, 20.15], [-10.09, 9.2, 20.15], [-11.12, 6.51, 20.15], [1.03, 5.55, 21.4], [-0.57, 2.04, 21.61], [-9.04, 9.45, 21.73], [-7.98, 6.39, 22.63], [-1.53, 5.01, 22.61], [-10.23, 8.75, 23.05], [-0.41, 5.14, 24.07], [-10.91, 8.51, 24.39], [0.2, 1.45, 24.08], [-8.86, 5.64, 24.18], [0.57, 3.71, 24.92], [-10.03, 8.02, 25.5], [-1.32, 5.21, 25.66], [-7.89, 4.65, 25.54], [-1.0, 0.81, 7.17], [-6.91, 5.59, 6.69], [-2.55, 2.17, 7.01], [-5.68, 5.2, 8.02], [-3.65, 2.62, 8.02], [-1.75, 7.55, 8.32], [0.96, 6.18, 8.54], [-4.5, 3.77, 7.46], [-3.07, 2.86, 9.42], [-6.62, 5.07, 9.71], [2.22, 6.41, 9.93], [-1.86, 3.46, 10.69], [-2.73, 8.06, 10.79], [-4.0, 5.5, 11.06], [-4.53, 2.24, 12.26], [-4.91, 5.5, 12.26], [-5.6, 4.09, 12.26], [-2.91, 3.16, 12.26], [-0.96, 6.51, 12.26], [-4.07, 5.54, 13.52], [-2.69, 8.05, 13.76], [-1.84, 3.42, 13.8], [-0.79, 0.4, 14.67], [-6.71, 5.03, 14.71], [-3.02, 2.52, 14.94], [-5.58, 5.26, 16.21], [-3.86, 2.48, 16.21], [-1.57, 7.11, 16.21], [1.12, 6.18, 16.21], [-4.99, 3.49, 16.21], [-3.02, 2.52, 17.47], [-6.71, 5.03, 17.7], [-0.79, 0.4, 17.74], [-1.84, 3.42, 18.61], [-2.69, 8.05, 18.65], [-4.07, 5.54, 18.89], [-4.53, 2.24, 20.15], [-4.91, 5.5, 20.15], [-5.6, 4.09, 20.15], [-2.91, 3.16, 20.15], [-0.96, 6.51, 20.15], [-4.04, 5.54, 21.4], [-2.73, 7.98, 21.56], [-1.85, 3.4, 21.69], [-0.75, 0.44, 22.5], [-6.74, 5.03, 22.51], [-2.62, 2.54, 23.18], [-5.46, 5.32, 23.88], [-3.88, 2.73, 24.03], [-1.56, 7.33, 24.09], [1.15, 6.07, 23.97], [-4.82, 3.65, 23.27], [-3.65, 3.25, 25.43], [-6.08, 4.79, 25.54], [-0.78, 0.42, 25.45], [-0.11, 2.0, 51.12], [-8.49, 8.21, 51.12], [-5.94, 7.62, 49.97], [-10.36, 6.37, 49.97], [-8.34, 4.37, 49.45], [-9.26, 10.27, 49.44], [-10.8, 7.31, 47.33], [-6.95, 7.4, 47.33], [-8.94, 9.32, 46.61], [-7.41, 4.71, 46.61], [-10.07, 5.22, 45.72], [1.28, 5.07, 45.72], [-0.2, 2.05, 43.78], [-8.58, 8.24, 43.78], [-5.87, 7.75, 42.94], [-10.43, 6.25, 42.94], [-8.4, 4.4, 42.09], [-9.3, 10.29, 42.09], [-10.79, 7.27, 40.15], [-6.91, 7.42, 40.15], [-8.94, 9.27, 39.31], [-7.37, 4.74, 39.31], [-10.07, 5.22, 38.47], [1.28, 5.07, 38.47], [-0.2, 2.05, 36.52], [-8.58, 8.24, 36.53], [-5.87, 7.75, 35.69], [-10.43, 6.25, 35.69], [-8.4, 4.4, 34.84], [-9.3, 10.29, 34.84], [-10.79, 7.27, 32.9], [-6.91, 7.42, 32.9], [-9.01, 9.32, 31.99], [-7.37, 4.75, 32.1], [-10.03, 5.21, 31.27], [1.16, 5.01, 30.92], [-0.09, 2.18, 28.64], [-8.73, 8.1, 29.22], [-6.0, 7.84, 28.65], [-10.41, 6.8, 27.0], [-8.9, 4.62, 27.89], [-9.59, 10.51, 28.25], [-6.24, 5.02, 51.12], [-2.36, 5.19, 51.12], [0.19, 4.6, 49.97], [-4.23, 3.35, 49.97], [-2.22, 1.35, 49.45], [-3.13, 7.25, 49.44], [-4.68, 4.29, 47.33], [-0.82, 4.38, 47.33], [-2.82, 6.3, 46.61], [-1.28, 1.69, 46.61], [-3.94, 2.2, 45.72], [-4.84, 8.09, 45.72], [-6.33, 5.07, 43.78], [-2.45, 5.22, 43.78], [0.25, 4.73, 42.94], [-4.3, 3.22, 42.94], [-2.27, 1.38, 42.09], [-3.17, 7.27, 42.09], [-4.67, 4.25, 40.15], [-0.79, 4.4, 40.15], [-2.82, 6.24, 39.31], [-1.24, 1.72, 39.31], [-3.94, 2.2, 38.47], [-4.84, 8.09, 38.47], [-6.33, 5.07, 36.52], [-2.45, 5.22, 36.53], [0.25, 4.73, 35.69], [-4.3, 3.22, 35.69], [-2.27, 1.38, 34.84], [-3.17, 7.27, 34.84], [-4.67, 4.25, 32.9], [-0.79, 4.4, 32.9], [-2.78, 6.18, 32.07], [-1.22, 1.59, 32.12], [-3.79, 2.38, 31.04], [-4.79, 8.1, 31.26], [-6.23, 5.01, 29.05], [-3.11, 4.72, 29.26], [-0.02, 4.28, 26.87], [-4.88, 3.89, 26.82], [-2.33, 1.11, 27.35], [-3.23, 7.43, 27.72]], "largest_force_eV_per_A": 0.045}, "notes_on_the_results": {"warnings": ["The joined cell has rearranged, moving an atom of Ga in Ga₃PO₇ by 1.8 Å and an atom of Mg in MgTe₂ by 1.8 Å, and another search could end elsewhere.", "Alone, the slab of Ga₃PO₇ has rearranged, moving an atom of Ga by 2.0 Å. Its bare levels are that slab's, and the work is measured against it."]}, "run_times": ["structure search with the learned potential PET-MAD and D3 (249 atoms): 1,000 s on 16 vCPUs (AMD EPYC).", "r²SCAN+rVV10 potentials and edges of a bulk crystal in our DFT code, 2 runs (11 to 12 atoms): 6 to 20 s each on 16 vCPUs (AMD EPYC).", "HSE06 band edges of a bulk crystal in our DFT code, 2 runs (11 to 12 atoms): 11 to 18 s each on 16 vCPUs (AMD EPYC).", "r²SCAN+rVV10 relaxation of a slab in our DFT code, 5 runs (84 to 249 atoms): 272 to 4,129 s each on 16 vCPUs (Intel Xeon).", "r²SCAN+rVV10 single point of a slab in our DFT code, 5 runs (84 to 249 atoms): 158 to 785 s each on 16 vCPUs (Intel Xeon)."]}